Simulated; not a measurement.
{"formula": "ScTiCo4Al2", "space_group": "P4/mmm", "property": "Bader charges", "method": {"name": "r²SCAN, with Bader's analysis of the density", "program": "our DFT code", "known_error": "In our tests on over 100 crystals, our DFT code's and VASP's mean charges of an element differed by 0.01 e in the median, and by about 0.3 e at most, in perchlorates, where our DFT code's match a calculation with all the electrons."}, "notes": ["Sites are numbered by element in the order of the structure's list, and are given only where an element's atoms differ by 0.05 e or more.", "A Bader charge is not an oxidation state: in a salt it's usually smaller, and in an alloy it also counts how the atoms share the space.", "Our own script averages the atoms' charges, and gives any maximum of the density on a bond between two like atoms of a non-metal or metalloid to those atoms.", "Electrons between the atoms, as in an electride, count as an atom's unless the density has a maximum there.", "The remaining notes are on the crystal's structure and ground state.", "r²SCAN can give a metal moments that are too large, or that the real one lacks, and can choose the wrong order."], "caution": "The crystal's structure or ground state is in some doubt; see the notes after the results.", "values": {"mean_charges_e": {"Sc": 1.45, "Ti": 1.37, "Co": -1.47, "Al": 1.52}, "charges_of_unlike_sites_e": {"Al1": 1.71, "Al2": 1.34}, "mean_basin_volumes_Å3": {"Sc": 9.4, "Ti": 9.2, "Co": 17.2, "Al": 7.4}}, "structure": {"cell": {"a": 4.145, "c": 5.949}, "sites": [["Sc", "1a", 0, 0, 0], ["Ti", "1d", 0.5, 0.5, 0.5], ["Co", "4i", 0, 0.5, 0.2609], ["Al", "1b", 0, 0, 0.5], ["Al", "1c", 0.5, 0.5, 0]], "relaxed_in": "r²SCAN", "starting_structure": "a guess, made by putting other elements into another crystal's structure, and relaxing or resizing it with learned potentials"}, "ground_state": {"method": "r²SCAN", "program": "our DFT code", "energy_above_hull_meV_per_atom": 0, "magnetic_order": "antiferromagnetic"}, "notes_on_the_results": {"notes": ["The remaining notes are on the crystal's structure and ground state.", "In its magnetic order, a distortion strains the crystal by up to 1.1%, which is averaged out in the structure that is given."]}, "run_times": {"this_property": ["Our DFT code, r²SCAN single point with Bader charges (16 atoms, 432 k-points, spin-polarised): 78 s on 16 vCPUs (AMD EPYC)."]}}